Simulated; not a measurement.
{"property": "how strain changes a point defect's energies", "host": "zinc-blende GaP", "formula": "GaP", "defect": "Te on a site of P paired with a vacancy of Ga", "symbol": "Te_P–v_Ga", "method": "Plane-wave PAW DFT, in a supercell of 256 sites with one k-point away from Γ, Gaussian smearing of 0.01 eV and no symmetry, at 0 K and without vibrations, dispersion or spin–orbit coupling. Each charge starts from its own lowest site, structure and spin, which a search of many sites, rebonded shapes and random moves had found in r²SCAN and HSE06, without strain and with an older build. Other low shapes or spins were tried again here, and any that came lower was taken. HSE06 relaxed the atoms to 0.005 eV/Å without strain, and to 0.01 at each strain of the series. DD-r²SCAN and r²SCAN each moved the atoms again, without strain. Each method has its own lattice and elastic constants, and its cutoff's middle is 390 eV in HSE06, 450 eV in DD-r²SCAN and 450 eV in r²SCAN. DD-r²SCAN is a dielectric-dependent global hybrid on r²SCAN, whose 10.7% of exact exchange is the inverse of r²SCAN's optical permittivity. G₀W₀ gives only the slope of the host's gap, on r²SCAN's orbitals and lattice and among 6×6×6 k-points. Each relaxed cell was searched for lower electronic states, with an open shell's net spin held. A strained one starts from the unstrained structure and magnetic order, so another form may come lower under strain. Dipoles come from the stress less the perfect supercell's, averaged over the defect's own symmetry. Charged formation energies have Kumagai and Oba's correction, with r²SCAN's static permittivity and its slope in the strain. Their dipoles take the band edge's own slope, in place of the program's estimated offset.", "known_error": "Against measurements, and as a share of their mean size, HSE06 missed the volumes of 12 dopants in Si, Ge, GaAs and diamond by 20% on average, the pressure shifts of 16 levels in Si, Ge, GaAs and InP by 19%, and the traceless dipoles of 6 defects in Si and diamond by 26%, with every clear sign right. Most of those levels' shifts are largely the band's own. No other host was checked, and so no oxide or nitride.", "definitions": "Strain and stress are positive in tension. The conventional cell's a lies along x and its b in the plane of x and y, and tensors are listed as xx, yy, zz, yz, xz and xy. The elastic dipole is minus the formation energy's slope in the strain, with the atoms' chemical potentials fixed. The relaxation volume is that energy's slope in the pressure, where 1 Å³ is 6.24 meV/GPa. It's the crystal's change of volume at a fixed number of sites. An atom's listed neighbours are only its nearest, and may leave out bonds that are over about a tenth longer. So these volumes and the series leave out the new site that a vacancy's atom may take elsewhere, which its formation volume and enthalpy would include. A charged defect's values depend on where its electrons go, and have the Fermi level tied to the valence band's top unless they name the conduction band. Where a strain splits either edge, dipoles and slopes take its mean, while the series takes the highest valence state and the lowest conduction one. Under biaxial strain the crystal is a film on the named plane with a free face, and under uniaxial stress a bar along the named direction with free sides, both by linear elasticity. Slopes are for the printed orientation under each equivalent plane or direction. The series takes at each sign the one that lowers the energy most, as if the defect could turn. Each charge is oriented and turned by itself, so the difference of two charges' printed slopes needn't be a level's.", "notes": ["At the charge 0: Another spin lay close in the search, so the spin is uncertain.", "By the search it can also take the charge +1, at which it wasn't strained.", "In r²SCAN the dipole of the charge 0 has other axes than in HSE06, so that state has turned or taken another distortion.", "At a biaxial strain of -2% in HSE06, the charge 0 may have changed its form, as an atom moved 0.29 Å and its spin moved.", "At a biaxial strain of -2% in HSE06, the charge -1 may have changed its form, as an atom moved 0.31 Å and its spin moved."], "host_crystal": {"space_group": "F-43m", "a_b_c_Å": {"HSE06": [5.465, 5.465, 5.465], "DD-r²SCAN": [5.444, 5.444, 5.444], "r²SCAN": [5.452, 5.452, 5.452]}, "volume_per_atom_Å3": {"HSE06": 20.4, "DD-r²SCAN": 20.17, "r²SCAN": 20.26}, "bulk_modulus_GPa": {"HSE06": 88, "DD-r²SCAN": 91, "r²SCAN": 88}, "elastic_constants_in_HSE06_GPa": {"C11": 142, "C12": 61, "C44": 72}, "band_gap_eV": {"HSE06": 2.27, "DD-r²SCAN": 2.35, "r²SCAN": 1.85}, "gap_under_pressure_meV_per_GPa": {"HSE06": -20.1, "DD-r²SCAN": -17.8, "r²SCAN": -19.1, "G₀W₀": -13.3}, "dipole_to_add_per_unit_charge_for_the_conduction_band_in_HSE06_eV": [-1.8, -1.8, -1.8, 0.0, 0.0, 0.0]}, "states": [{"charge": 0, "net_spin_μB": 2, "structure_in_HSE06": {"point_group_within_0.04_Å": "m", "in_words": "One Te has 3 Ga at 2.61 to 2.65 Å, and lies 0.36 Å from a site of P, which in the perfect crystal has 4 neighbours at a mean 2.37 Å. A site of Ga, which in the perfect crystal has 4 neighbours at a mean 2.37 Å, is empty, with 1 Te at 2.01 Å, 1 P at 2.18 Å and 2 P at 2.46 Å from its middle. The largest moments, in μB, are 0.58 on P and 0.58 on P.", "nearest_atoms_Å": ["Te 0.59 0.56 -0.59", "P -1.87 0.66 1.87", "P -2.02 -1.97 -0.83", "P 0.83 -1.97 2.02", "Ga 2.24 -0.62 -2.24", "Ga 2.20 2.24 0.67", "Ga -0.67 2.24 -2.20"]}, "Bader_charges_and_volumes_in_HSE06": "Te -0.50 e and 35.9 Å³; the perfect host's Ga +0.97 e and 14.6 Å³; the perfect host's P -0.97 e and 26.2 Å³", "elastic_dipole_eV": {"HSE06": [3.0, 0.6, 3.0, 0.8, -1.4, -0.8], "DD-r²SCAN": [3.3, 0.8, 3.3, 0.7, -1.6, -0.7], "r²SCAN": [1.4, 1.4, 1.4, -1.0, -1.0, 1.0]}, "relaxation_volume_Å3": {"HSE06": 4.0, "DD-r²SCAN": 4.4, "r²SCAN": 2.6}, "slopes_of_the_formation_energy": {"meV_per_%_of_biaxial_strain": {"(0 0 1), (1 0 0)": {"HSE06": -10, "DD-r²SCAN": -13, "r²SCAN": -16}, "(0 1 0)": {"HSE06": -55, "DD-r²SCAN": -59, "r²SCAN": -16}}, "meV_per_%_of_strain_under_uniaxial_stress": {"[1 1 0], [0 1 -1]": {"HSE06": 3, "DD-r²SCAN": 0, "r²SCAN": -18}, "[1 -1 0], [0 1 1]": {"HSE06": -13, "DD-r²SCAN": -13, "r²SCAN": 2}, "[1 0 -1]": {"HSE06": -42, "DD-r²SCAN": -45, "r²SCAN": -18}, "[1 0 1]": {"HSE06": -12, "DD-r²SCAN": -12, "r²SCAN": 2}}}}, {"charge": -1, "net_spin_μB": 1, "structure_in_HSE06": {"point_group_within_0.04_Å": "m", "in_words": "One Te has 3 Ga at 2.61 to 2.64 Å, and lies 0.35 Å from a site of P, which in the perfect crystal has 4 neighbours at a mean 2.37 Å. A site of Ga, which in the perfect crystal has 4 neighbours at a mean 2.37 Å, is empty, with 1 Te at 2.02 Å, 2 P at 2.19 Å and 1 P at 2.45 Å from its middle. The largest moments, in μB, are 0.58 on P.", "nearest_atoms_Å": ["Te 0.60 0.57 -0.57", "P -1.85 -1.87 -0.67", "P -1.85 0.67 1.87", "P 0.81 -1.99 1.99", "Ga 2.20 2.24 0.64", "Ga 2.20 -0.64 -2.24", "Ga -0.68 2.21 -2.21"]}, "Bader_charges_and_volumes_in_HSE06": "Te -0.47 e and 34.9 Å³", "elastic_dipole_eV": {"HSE06": [0.5, 0.6, 0.6, 3.0, -0.9, 0.9], "DD-r²SCAN": [0.8, 1.0, 1.0, 3.0, -1.0, 1.0], "r²SCAN": [0.0, 0.7, 0.7, 2.8, -1.2, 1.2]}, "relaxation_volume_Å3": {"HSE06": 1.0, "DD-r²SCAN": 1.6, "r²SCAN": 0.8}, "relaxation_volume_with_the_Fermi_level_at_the_conduction_band_Å3": {"HSE06": 4.2, "DD-r²SCAN": 4.5, "r²SCAN": 3.9}, "slopes_of_the_formation_energy": {"meV_per_%_of_biaxial_strain": {"(0 0 1), (0 1 0)": {"HSE06": -5, "DD-r²SCAN": -10, "r²SCAN": -1}, "(1 0 0)": {"HSE06": -7, "DD-r²SCAN": -13, "r²SCAN": -14}}, "meV_per_%_of_strain_under_uniaxial_stress": {"[1 1 0], [1 0 -1]": {"HSE06": -12, "DD-r²SCAN": -15, "r²SCAN": -12}, "[1 -1 0], [1 0 1]": {"HSE06": 6, "DD-r²SCAN": 6, "r²SCAN": 12}, "[0 1 1]": {"HSE06": -34, "DD-r²SCAN": -37, "r²SCAN": -35}, "[0 1 -1]": {"HSE06": 27, "DD-r²SCAN": 25, "r²SCAN": 21}}}}, {"charge": -2, "net_spin_μB": 0, "structure_in_HSE06": {"point_group_within_0.04_Å": "3m", "in_words": "One Te has 3 Ga at 2.61 Å, and lies 0.35 Å from a site of P, which in the perfect crystal has 4 neighbours at a mean 2.37 Å. A site of Ga, which in the perfect crystal has 4 neighbours at a mean 2.37 Å, is empty, with 1 Te at 2.02 Å and 3 P at 2.19 Å from its middle.", "nearest_atoms_Å": ["Te 0.58 0.58 -0.58", "P -1.85 -1.85 -0.68", "P 0.68 -1.85 1.85", "P -1.85 0.68 1.85", "Ga -0.65 2.21 -2.21", "Ga 2.21 2.21 0.65", "Ga 2.21 -0.65 -2.21"]}, "Bader_charges_and_volumes_in_HSE06": "Te -0.44 e and 33.9 Å³", "elastic_dipole_eV": {"HSE06": [-0.7, -0.7, -0.7, 1.1, 1.1, -1.1], "DD-r²SCAN": [-0.1, -0.1, -0.1, 1.1, 1.1, -1.1], "r²SCAN": [-0.3, -0.3, -0.3, 1.1, 1.1, -1.1]}, "relaxation_volume_Å3": {"HSE06": -1.3, "DD-r²SCAN": -0.2, "r²SCAN": -0.6}, "relaxation_volume_with_the_Fermi_level_at_the_conduction_band_Å3": {"HSE06": 5.2, "DD-r²SCAN": 5.5, "r²SCAN": 5.5}, "slopes_of_the_formation_energy": {"meV_per_%_of_biaxial_strain": {"(0 0 1), (0 1 0), (1 0 0)": {"HSE06": 8, "DD-r²SCAN": 1, "r²SCAN": 4}}, "meV_per_%_of_strain_under_uniaxial_stress": {"[1 1 0], [1 0 -1], [0 1 -1]": {"HSE06": 15, "DD-r²SCAN": 12, "r²SCAN": 13}, "[1 -1 0], [0 1 1], [1 0 1]": {"HSE06": -7, "DD-r²SCAN": -10, "r²SCAN": -9}}}}], "levels": [{"transition": "(0/-1)", "above_the_valence_band_eV": {"HSE06": 0.56, "DD-r²SCAN": 0.6, "r²SCAN": 0.37}, "growth_of_its_distance_from_the_valence_band_meV_per_GPa": {"HSE06": -19, "DD-r²SCAN": -17, "r²SCAN": -11}, "growth_of_its_distance_from_the_conduction_band_meV_per_GPa": {"HSE06": -1, "DD-r²SCAN": -1, "r²SCAN": -8}}, {"transition": "(-1/-2)", "above_the_valence_band_eV": {"HSE06": 0.85, "DD-r²SCAN": 0.9, "r²SCAN": 0.64}, "growth_of_its_distance_from_the_valence_band_meV_per_GPa": {"HSE06": -14, "DD-r²SCAN": -12, "r²SCAN": -9}, "growth_of_its_distance_from_the_conduction_band_meV_per_GPa": {"HSE06": -6, "DD-r²SCAN": -6, "r²SCAN": -10}}], "agreement_of_the_methods": "Each of the defect's volumes and slopes has 3 methods. Of the 24 that aren't close to zero, they differ on the sign of 3 (the uniaxial slope for the charge 0 on [1 1 0], the uniaxial slope for the charge 0 on [1 -1 0] and the uniaxial slope for the charge 0 on [1 0 1]), and their range is a median 46% of the largest size. They agree on the order of the charges' volumes.", "series_in_HSE06": {"hydrostatic_pressure": {"volume_change_%": [-1.5, 0.0, 1.5], "pressure_GPa": [1.36, 0.0, -1.27], "band_gap_eV": [2.246, 2.271, 2.295], "charge_0": {"change_in_formation_energy_meV": [24, 0, -41], "mean_distance_from_Te_to_its_3_nearest_Ga_Å": [2.625, 2.634, 2.642], "mean_distance_from_an_empty_site_of_Ga_to_its_neighbours_Å": [2.23, 2.276, 2.321]}, "charge_-1": {"change_in_formation_energy_meV": [0, 0, -16], "mean_distance_from_Te_to_its_3_nearest_Ga_Å": [2.61, 2.62, 2.629], "mean_distance_from_an_empty_site_of_Ga_to_its_neighbours_Å": [2.175, 2.213, 2.251]}, "charge_-2": {"change_in_formation_energy_meV": [-17, 0, 3], "mean_distance_from_Te_to_its_3_nearest_Ga_Å": [2.6, 2.61, 2.62], "mean_distance_from_an_empty_site_of_Ga_to_its_neighbours_Å": [2.117, 2.148, 2.181]}, "(0/-1)_above_the_valence_band_eV": [0.532, 0.556, 0.581], "(-1/-2)_above_the_valence_band_eV": [0.83, 0.847, 0.866]}, "biaxial_strain_on_(0 0 1)_unless_another_is_named": {"strain_%": [-2.0, -1.0, 0.0, 1.0, 2.0], "stress_GPa": [-3.21, -1.55, 0.0, 1.46, 2.82], "volume_change_per_unit_strain": 1.14, "band_gap_eV": [2.046, 2.16, 2.271, 2.114, 1.959], "rise_of_the_valence_top_beyond_its_mean_slope_meV": [81, 38, 0, 71, 139], "what_spin–orbit_coupling_would_add_to_that_rise_meV": [0, 0, 0, -18, -24], "charge_0": {"plane": ["(0 0 1)", "(0 0 1)", null, "(0 1 0)", "(0 1 0)"], "change_in_formation_energy_meV": [-80, -10, 0, -64, -145], "mean_distance_from_Te_to_its_3_nearest_Ga_Å": [2.622, 2.628, 2.634, 2.642, 2.649], "mean_distance_from_an_empty_site_of_Ga_to_its_neighbours_Å": [2.179, 2.236, 2.276, 2.307, 2.339]}, "charge_-1": {"plane": ["(0 0 1)", "(0 0 1)", null, "(1 0 0)", "(1 0 0)"], "change_in_formation_energy_meV": [-151, -49, 0, -90, -200], "mean_distance_from_Te_to_its_3_nearest_Ga_Å": [2.599, 2.61, 2.62, 2.624, 2.629], "mean_distance_from_an_empty_site_of_Ga_to_its_neighbours_Å": [2.127, 2.181, 2.213, 2.241, 2.269]}, "charge_-2": {"change_in_formation_energy_meV": [-213, -93, 0, -142, -295], "mean_distance_from_Te_to_its_3_nearest_Ga_Å": [2.595, 2.603, 2.61, 2.618, 2.625], "mean_distance_from_an_empty_site_of_Ga_to_its_neighbours_Å": [2.103, 2.125, 2.148, 2.174, 2.2]}, "(0/-1)_above_the_valence_band_eV": [0.485, 0.517, 0.556, 0.529, 0.5], "(-1/-2)_above_the_valence_band_eV": [0.786, 0.802, 0.847, 0.795, 0.752]}, "uniaxial_stress_along_[1 1 0]_unless_another_is_named": {"strain_%": [-1.0, 0.0, 1.0], "stress_GPa": [-1.5, 0.0, 1.44], "volume_change_per_unit_strain": 0.56, "band_gap_eV": [2.175, 2.271, 2.183], "rise_of_the_valence_top_beyond_its_mean_slope_meV": [60, 0, 34], "what_spin–orbit_coupling_would_add_to_that_rise_meV": [-17, 0, -6], "charge_0": {"direction": ["[1 1 0]", null, "[1 0 -1]"], "change_in_formation_energy_meV": [-11, 0, -43], "mean_distance_from_Te_to_its_3_nearest_Ga_Å": [2.637, 2.634, 2.636], "mean_distance_from_an_empty_site_of_Ga_to_its_neighbours_Å": [2.26, 2.276, 2.286]}, "charge_-1": {"direction": ["[0 1 -1]", null, "[0 1 1]"], "change_in_formation_energy_meV": [-95, 0, -72], "mean_distance_from_Te_to_its_3_nearest_Ga_Å": [2.622, 2.62, 2.626], "mean_distance_from_an_empty_site_of_Ga_to_its_neighbours_Å": [2.198, 2.213, 2.226]}, "charge_-2": {"direction": ["[1 1 0]", null, "[1 -1 0]"], "change_in_formation_energy_meV": [-138, 0, -80], "mean_distance_from_Te_to_its_3_nearest_Ga_Å": [2.608, 2.61, 2.616], "mean_distance_from_an_empty_site_of_Ga_to_its_neighbours_Å": [2.139, 2.148, 2.162]}, "(0/-1)_above_the_valence_band_eV": [0.472, 0.556, 0.527], "(-1/-2)_above_the_valence_band_eV": [0.805, 0.847, 0.839]}}, "run_times": ["r²SCAN relaxation and search for lower states of the perfect supercell, in the DFT code (256 atoms): 176 s on 32 vCPUs (AMD EPYC).", "r²SCAN relaxation, in the DFT code, 3 runs (255 atoms): 494 to 530 s each on 16 vCPUs (AMD EPYC 9755, Intel Xeon 6975P-C).", "HSE06 relaxation and search for lower states of the perfect supercell, in the DFT code (256 atoms): 56 s on one H200.", "HSE06 relaxation, in the DFT code, 2 runs (255 atoms): 57 to 59 s each on one H100.", "HSE06 relaxation and search for lower states, in the DFT code, 3 runs (255 atoms): 70 to 75 s each on one H100.", "HSE06 relaxations and searches for lower states under strain of the perfect supercell, in the DFT code, 8 runs (256 atoms): 92 to 179 s each on one H200.", "HSE06 relaxations and searches for lower states under strain of the perfect supercell, in the DFT code (256 atoms): 179 s on one H100.", "HSE06 relaxations and searches for lower states under strain, in the DFT code, 3 runs (255 atoms): 482 to 535 s each on one H100.", "DD-r²SCAN relaxation and search for lower states of the perfect supercell, in the DFT code (256 atoms): 72 s on one H100.", "DD-r²SCAN relaxation and search for lower states, in the DFT code, 3 runs (255 atoms): 85 to 111 s each on one H100.", "r²SCAN relaxation and search for lower states, in the DFT code, 3 runs (255 atoms): 255 to 949 s each on 32 vCPUs (AMD EPYC 9755, Intel Xeon 6975P-C)."]}